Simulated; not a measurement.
{"material": "amorphous Sb₁₈As₉S₇₃", "family": "chalcogenide glasses", "design": {"Ge": 0, "As": 9, "Sb": 18, "Si": 0, "Ga": 0, "chalcogens": {"S": 100}}, "nominal_atomic_percent": {"Sb": 18, "As": 9, "S": 73.0}, "method": "One small cell of this glass. Two learned potentials were used, both NEPs fitted to r²SCAN-D3. The second is the first, fitted further with 1,739 structures of Sb with S, Se or Te. The second quenched this cell from the melt, at the density of its own larger glasses. The first's quench, which is also among the runs, only gave the glass's own record its density. r²SCAN-D3 in the DFT code relaxed the atoms without spin, with the volume held, and HSE06 was run on the result. A gap lies between a cell's highest filled and lowest empty levels at Γ. The gap without tail states leaves about four orbitals per hundred atoms out of each band. The formation energy is from the elements' crystals, with no correction. The quench is many orders of magnitude faster than any real melt's, and the glass has no hydrogen or pores, so a deposited film may be denser or lighter. This composition may crystallise or unmix when it is really melted. The potentials' structures are approximate, which can leave the gaps a little too narrow, and the second's haven't been compared with measurements. No glass with Sb and without Ge was compared with measurements.", "check_against_measurements": "None of these values has been checked against measurements.", "atoms_in_the_cell": {"As": 7, "S": 59, "Sb": 15}, "shows_crystalline_order": false, "formation_energy_ev_per_atom": -0.076, "r2scan_gap_ev": null, "r2scan_gap_without_tail_states_ev": 1.854, "hse06_gap_ev": null, "hse06_gap_without_tail_states_ev": 2.398, "relaxation": {"converged": true, "largest_force_left_ev_per_angstrom": 0.022}, "structure_from_the_learned_potential": {"cubic_cell_side_angstrom": 13.024, "positions_angstrom": {"As": [[8.7, 12.709, 5.005], [3.698, 12.55, 11.064], [10.27, 8.484, 11.026], [2.024, 4.348, 1.201], [5.803, 9.063, 10.867], [9.987, 10.161, 2.92], [0.409, 9.204, 2.716]], "S": [[6.682, 5.162, 8.569], [12.492, 4.873, 10.138], [3.166, 2.278, 2.482], [12.047, 10.951, 2.321], [2.227, 9.59, 6.687], [10.826, 7.498, 8.971], [7.031, 10.968, 10.862], [1.838, 0.734, 11.799], [10.268, 2.672, 8.138], [6.009, 0.5, 7.072], [2.926, 9.213, 10.024], [8.747, 4.095, 2.094], [8.99, 12.211, 2.802], [0.865, 0.893, 8.707], [2.525, 7.442, 12.831], [9.305, 9.542, 0.826], [1.28, 4.994, 4.112], [0.005, 1.517, 4.253], [10.755, 12.44, 7.512], [1.428, 2.079, 10.299], [5.513, 9.006, 0.06], [12.678, 6.766, 9.395], [7.298, 3.912, 10.024], [12.26, 9.449, 11.477], [7.022, 8.743, 3.483], [3.229, 3.894, 12.306], [5.118, 5.38, 1.605], [3.625, 12.548, 4.929], [7.546, 1.445, 0.034], [10.436, 2.754, 11.728], [5.941, 10.445, 3.34], [0.52, 10.355, 5.92], [5.501, 0.259, 5.084], [3.676, 7.486, 3.985], [8.038, 8.776, 5.302], [2.189, 10.523, 2.896], [0.929, 6.359, 0.325], [10.566, 6.659, 12.328], [10.094, 12.266, 12.262], [2.582, 12.98, 8.088], [7.459, 7.363, 10.867], [9.26, 5.273, 5.636], [5.212, 3.851, 4.867], [10.567, 11.57, 5.646], [0.529, 3.808, 7.098], [9.662, 1.748, 4.76], [5.271, 9.491, 6.864], [4.926, 5.038, 12.633], [2.113, 10.515, 11.319], [4.354, 12.49, 0.175], [10.359, 10.946, 8.901], [3.53, 5.687, 7.188], [5.175, 1.27, 10.333], [12.722, 8.788, 4.862], [7.133, 10.195, 6.43], [7.586, 7.025, 8.874], [10.7, 7.113, 2.874], [0.174, 3.113, 0.994], [2.665, 7.302, 10.751]], "Sb": [[6.546, 11.298, 0.308], [11.903, 11.742, 10.687], [1.839, 2.836, 5.206], [8.807, 0.956, 10.991], [1.215, 6.058, 6.364], [9.947, 4.442, 9.833], [9.671, 1.987, 1.163], [8.489, 3.09, 6.485], [5.214, 6.333, 5.494], [5.621, 3.135, 2.568], [8.948, 7.138, 1.137], [0.997, 1.015, 2.057], [10.617, 4.748, 3.64], [3.815, 9.876, 4.721], [4.218, 1.836, 8.174]]}}, "structure_relaxed_by_dft": {"cubic_cell_side_angstrom": 13.024, "positions_angstrom": {"As": [[9.272, 12.632, 4.857], [3.895, 12.74, 11.171], [10.353, 8.334, 10.961], [1.868, 4.746, 1.027], [5.539, 9.296, 11.09], [10.494, 10.119, 2.722], [0.691, 9.103, 3.233]], "S": [[6.736, 5.259, 8.904], [12.877, 4.91, 10.079], [2.849, 2.128, 3.07], [12.503, 10.298, 1.706], [2.31, 9.888, 6.833], [11.051, 7.399, 8.899], [6.839, 11.227, 11.124], [1.647, 0.389, 11.562], [10.006, 2.695, 7.802], [5.992, 0.189, 7.638], [2.365, 8.488, 9.672], [8.983, 4.005, 1.56], [10.006, 12.374, 2.721], [0.918, 1.389, 8.502], [2.537, 7.649, 12.918], [9.248, 9.582, 0.889], [1.469, 5.171, 3.938], [12.63, 1.698, 3.913], [10.107, 12.377, 7.849], [1.315, 2.036, 10.435], [5.39, 9.184, 0.306], [12.932, 6.6, 9.06], [7.469, 3.938, 10.295], [12.38, 9.199, 11.382], [7.097, 8.117, 3.948], [3.134, 3.9, 12.345], [4.943, 5.276, 1.778], [4.148, 12.432, 4.897], [7.881, 1.26, 12.769], [10.699, 2.448, 11.131], [6.305, 9.909, 3.627], [0.808, 11.033, 6.104], [5.922, 0.092, 5.568], [3.635, 7.466, 4.311], [8.264, 8.368, 5.847], [2.4, 10.524, 3.138], [0.792, 6.604, 0.195], [10.432, 6.476, 12.226], [10.446, 12.065, 11.676], [2.612, 0.352, 8.009], [7.058, 7.585, 11.252], [8.617, 5.094, 5.06], [4.878, 3.788, 5.145], [11.138, 12.956, 6.17], [12.352, 4.464, 6.349], [8.824, 1.778, 4.352], [5.424, 9.387, 7.198], [5.054, 4.609, 12.869], [2.253, 10.226, 10.521], [4.366, 12.824, 0.337], [10.56, 10.405, 8.294], [2.757, 5.596, 7.39], [4.961, 1.636, 10.617], [12.541, 9.748, 5.184], [7.327, 9.936, 6.639], [7.623, 7.098, 9.344], [10.763, 6.893, 2.849], [0.138, 3.353, 0.641], [3.194, 7.093, 11.074]], "Sb": [[6.453, 11.434, 0.528], [12.155, 11.237, 10.042], [1.199, 3.115, 5.239], [8.948, 0.655, 10.61], [0.806, 6.383, 5.984], [9.933, 4.342, 9.656], [10.028, 2.046, 0.632], [8.032, 3.084, 6.347], [4.726, 6.19, 6.065], [5.192, 3.082, 2.846], [8.965, 7.123, 1.168], [0.884, 1.288, 1.871], [10.525, 4.529, 3.58], [4.049, 9.867, 4.995], [4.447, 2.027, 8.255]]}}, "notes_on_the_results": {"why_null": "Values of r2scan_gap_ev and hse06_gap_ev that aren't known to be sound are left out."}, "run_times": ["the first learned potential's quench at 0.5 K/ps in LAMMPS, 4 melts to a run, 4 runs (400 atoms): 5,301 to 6,428 s each on 4 vCPUs (AMD EPYC).", "the second learned potential's quench at 0.5 K/ps in LAMMPS, 16 melts to a run: 8,603 s on 16 vCPUs (AMD EPYC).", "the second learned potential's quench of small cells in LAMMPS, 6 cells to a run: 139 s on 8 vCPUs (AMD EPYC).", "r²SCAN-D3 relaxation of the atoms in the DFT code, 6 cells to a run: 548 s on 16 vCPUs (Intel Xeon).", "HSE06 single point, 6 cells to a run: 237 s on 16 vCPUs (Intel Xeon).", "r²SCAN-D3 single point, 6 cells to a run: 95 s on 16 vCPUs (AMD EPYC)."]}